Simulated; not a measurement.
{"formula": "SiP", "space_group": "C2/m", "property": "infrared spectrum", "method": {"name": "r²SCAN+rVV10, from the harmonic vibrations at Γ and the Born charges, with the response to a field in r²SCAN", "program": "dft", "known_error": "In our tests of r²SCAN on 200 measured infrared and Raman lines of 41 crystals, half of the frequencies were within 1.6% and nine in ten within 7%, soft ones worst, but no intensity was compared with a measurement."}, "notes": ["By symmetry, the optical modes are 12Ag + 6Bg, seen in Raman spectra alone; and 5Au + 10Bu, seen in infrared spectra alone.", "Only a few kinds of bond are examined in naming a mode's motion, so it may also stretch others.", "The lines are at their harmonic, transverse frequencies. Stability away from Γ wasn't calculated. Intensities are areas, averaged over directions and for a mole of the formula as it's written. A relative one has the largest as 100, and is null where symmetry forbids the line. Brackets give the direction of the field that is absorbed. Only the main shares of the kinetic energy are given.", "The remaining notes are on the crystal's structure and ground state.", "The gap in r²SCAN+rVV10 is typically 20 to 30% too narrow, by our tests."], "values": {"infrared_active_lines": 15, "strongest_line_cm-1": 470, "its_intensity_km_per_mol": 192, "total_intensity_km_per_mol": 389, "highest_polar_longitudinal_frequency_cm-1": 547, "lines": [{"frequency_cm-1": 98, "symmetry": "Ag", "relative_intensity": null, "raman_active": true, "kinetic_energy": "P 55%, Si 45%"}, {"frequency_cm-1": 113, "symmetry": "Bg", "relative_intensity": null, "raman_active": true, "kinetic_energy": "P 54%, Si 46%"}, {"frequency_cm-1": 114, "symmetry": "Bu (⊥ b)", "relative_intensity": 0, "raman_active": false, "kinetic_energy": "P 53%, Si 47%"}, {"frequency_cm-1": 137, "symmetry": "Ag", "relative_intensity": null, "raman_active": true, "kinetic_energy": "P 60%, Si 40%"}, {"frequency_cm-1": 145, "symmetry": "Bg", "relative_intensity": null, "raman_active": true, "kinetic_energy": "P 54%, Si 46%"}, {"frequency_cm-1": 146, "symmetry": "Au (∥ b)", "relative_intensity": 0, "raman_active": false, "kinetic_energy": "P 52%, Si 48%"}, {"frequency_cm-1": 169, "symmetry": "Ag", "relative_intensity": null, "raman_active": true, "kinetic_energy": "P 59%, Si 41%"}, {"frequency_cm-1": 170, "symmetry": "Bg", "relative_intensity": null, "raman_active": true, "kinetic_energy": "P 54%, Si 46%"}, {"frequency_cm-1": 177, "symmetry": "Au (∥ b)", "relative_intensity": 0, "raman_active": false, "kinetic_energy": "P 53%, Si 47%"}, {"frequency_cm-1": 190, "symmetry": "Ag", "relative_intensity": null, "raman_active": true, "kinetic_energy": "P 53%, Si 47%"}, {"frequency_cm-1": 231, "symmetry": "Bu (⊥ b)", "relative_intensity": 1, "raman_active": false, "kinetic_energy": "P 76%, Si 24%"}, {"frequency_cm-1": 239, "symmetry": "Bu (⊥ b)", "relative_intensity": 5, "raman_active": false, "kinetic_energy": "Si 58%, P 42%"}, {"frequency_cm-1": 262, "symmetry": "Ag", "relative_intensity": null, "raman_active": true, "kinetic_energy": "P 82%, Si 18%"}, {"frequency_cm-1": 298, "symmetry": "Bu (⊥ b)", "relative_intensity": 0, "raman_active": false, "kinetic_energy": "P 82%, Si 18%"}, {"frequency_cm-1": 307, "symmetry": "Ag", "relative_intensity": null, "raman_active": true, "kinetic_energy": "P 92%"}, {"frequency_cm-1": 360, "symmetry": "Bu (⊥ b)", "relative_intensity": 18, "raman_active": false, "kinetic_energy": "P 70%, Si 30%"}, {"frequency_cm-1": 393, "symmetry": "Ag", "relative_intensity": null, "raman_active": true, "kinetic_energy": "P 70%, Si 30%", "motion": "stretches Si–P"}, {"frequency_cm-1": 400, "symmetry": "Bu (⊥ b)", "relative_intensity": 6, "raman_active": false, "kinetic_energy": "P 54%, Si 46%"}, {"frequency_cm-1": 439, "symmetry": "Au (∥ b)", "relative_intensity": 3, "raman_active": false, "kinetic_energy": "Si 52%, P 48%", "motion": "stretches Si–P"}, {"frequency_cm-1": 441, "symmetry": "Bg", "relative_intensity": null, "raman_active": true, "kinetic_energy": "Si 54%, P 46%", "motion": "stretches Si–P"}, {"frequency_cm-1": 449, "symmetry": "Au (∥ b)", "relative_intensity": 6, "raman_active": false, "kinetic_energy": "Si 53%, P 47%", "motion": "stretches Si–P"}, {"frequency_cm-1": 457, "symmetry": "Bg", "relative_intensity": null, "raman_active": true, "kinetic_energy": "Si 54%, P 46%", "motion": "stretches Si–P"}, {"frequency_cm-1": 458, "symmetry": "Ag", "relative_intensity": null, "raman_active": true, "kinetic_energy": "Si 71%, P 29%", "motion": "stretches Si–P"}, {"frequency_cm-1": 467, "symmetry": "Bg", "relative_intensity": null, "raman_active": true, "kinetic_energy": "Si 53%, P 47%", "motion": "stretches Si–P"}, {"frequency_cm-1": 468, "symmetry": "Bu (⊥ b)", "relative_intensity": 36, "raman_active": false, "kinetic_energy": "Si 66%, P 34%", "motion": "stretches Si–P"}, {"frequency_cm-1": 470, "symmetry": "Au (∥ b)", "relative_intensity": 100, "raman_active": false, "kinetic_energy": "Si 52%, P 48%", "motion": "stretches Si–P"}, {"frequency_cm-1": 482, "symmetry": "Bu (⊥ b)", "relative_intensity": 3, "raman_active": false, "kinetic_energy": "Si 65%, P 35%", "motion": "stretches Si–P"}, {"frequency_cm-1": 492, "symmetry": "Ag", "relative_intensity": null, "raman_active": true, "kinetic_energy": "Si 69%, P 31%", "motion": "stretches Si–P"}, {"frequency_cm-1": 501, "symmetry": "Bu (⊥ b)", "relative_intensity": 10, "raman_active": false, "kinetic_energy": "Si 69%, P 31%", "motion": "stretches Si–P"}, {"frequency_cm-1": 503, "symmetry": "Ag", "relative_intensity": null, "raman_active": true, "kinetic_energy": "Si 63%, P 37%", "motion": "stretches Si–P"}, {"frequency_cm-1": 517, "symmetry": "Ag", "relative_intensity": null, "raman_active": true, "kinetic_energy": "Si 82%, P 18%", "motion": "stretches Si–Si and Si–P"}, {"frequency_cm-1": 543, "symmetry": "Bu (⊥ b)", "relative_intensity": 14, "raman_active": false, "kinetic_energy": "Si 82%, P 18%", "motion": "stretches Si–P and Si–Si"}, {"frequency_cm-1": 553, "symmetry": "Ag", "relative_intensity": null, "raman_active": true, "kinetic_energy": "Si 85%", "motion": "stretches Si–Si and Si–P"}]}, "structure": {"cell": {"a": 15.849, "b": 3.522, "c": 9.349, "beta": 107.69}, "sites": [["Si", "4i", 0.0686, 0, 0.0941], ["Si", "4i", 0.2597, 0, 0.7058], ["Si", "4i", 0.3676, 0, 0.5818], ["P", "4i", 0.0426, 0, 0.3226], ["P", "4i", 0.3501, 0, 0.9457], ["P", "4i", 0.3342, 0, 0.329]], "relaxed_in": "r²SCAN+rVV10", "starting_structure": "a guess, made by putting other elements into a known structure and scaling its cell"}, "ground_state": {"method": "r²SCAN+rVV10", "program": "dft", "energy_above_hull_meV_per_atom": 0, "magnetic_order": "none"}, "notes_on_the_results": {"notes": ["The Born charges, as means over directions and each element's atoms, are 1.23 for Si and −1.23 for P. A line's dipole needn't follow from the mean Born charges, since their principal values run from 0.17 to 1.89 for Si and from −1.97 to −0.06 for P."]}, "run_times": {"this_property": ["r²SCAN+rVV10 finite-difference Γ-point phonons with their ground state (12 atoms, 108 k-points): 2.6 min on 16 vCPUs (Intel Xeon).", "r²SCAN DFPT permittivity and Born charges with their ground state (12 atoms, 108 k-points, further k-points of its own for the field's response): 34 s on 16 vCPUs (Intel Xeon).", "Together these used 50 vCPU-minutes."]}}